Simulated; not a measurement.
{"material": "F-43m TiCoSb(110) on I4mm BaSrTi₂O₆(100) [perovskite (110)]", "family": "junctions of semiconductors and insulators", "design": {"substrate": "BaSrTi2O6", "film": "TiCoSb", "fit": 1}, "method": "One abrupt interface between two stoichiometric slabs in vacuum, at 0 K, with the film strained to the substrate. Indices are on the axes of each space group's standard setting. Each crystal was relaxed beforehand in r²SCAN+rVV10 in VASP. The learned potential PET-MAD ranked its faces and endings, and with D3 chose the arrangement, and but for magnetic metals and some other magnets set the film's thinning and inner displacements and each slab's far face, which DFT holds as they are. r²SCAN+rVV10 in our DFT code (PAW, 480 eV, dipole correction) relaxed up to 6 Å on each side of the interface, and the same atoms of each slab alone, for up to three pairs of endings. The values are those of the pair with the highest work of separation less the cost of its two cuts, which is the potential's less what the bare slabs gain in DFT. Band edges are those of the unstrained bulk crystals in HSE06, plus any spin–orbit shift from r²SCAN in VASP, lined up by the atoms' potentials in each slab's middle, and followed to the interface along any field there.", "check_against_measurements": {"summary": "The valence offsets were compared with published measurements on 103 pairs, whatever face was measured, and the conduction offsets on 40, many of them derived from measured gaps. They were 0.91 and 0.93 eV off (root mean square). Half of the valence offsets were within 0.38 eV, but 19 missed by over 1 eV, and the worst by 3.9 eV. Sorted afterwards, those with a face that is said to be made neutral by a partly filled plane, or with a warning of a field, did no better than predicting no change, and those with a gap of over 6 eV were about 1.2 eV off. The work and the dipole are unchecked. About a fifth of the library was added after this comparison: most of its magnets, ordered alloys and semimetals, every crystal of over 24 atoms, and those with Pr, Nd or a noble gas.", "properties": {"valence offset": {"bar": "missed, with a mean error in a change of 0.92 eV, against a bar of 0.35 and 1.76 for predicting no change", "least_change_taken_as_resolved": "0.95 eV"}, "conduction offset": {"bar": "missed, with a mean error in a change of 0.70 eV, against a bar of 0.35 and 1.42 for predicting no change", "least_change_taken_as_resolved": "0.95 eV"}}}, "known_limit": "Our DFT code often warns that a k-mesh, which is shifted off Γ, lacks the crystal's symmetry. For 107 bulk crystals with that warning, the HSE06 gaps were within 0.1 eV of VASP's. Its effect on the slabs is untested.", "warnings": ["BaSrTi₂O₆ is a small ordered cell, which stands for a crystal whose mixed atoms are usually disordered. Its gap and band edges may differ from a random one's by a few tenths of an eV.", "Nothing tests how far the two crystals would react in time, or whether this interface could be grown. Other faces, endings or oxygen contents can give very different values."], "caution": "Some of these results are doubtful; see the notes after them.", "substrate": {"formula": "BaSrTi2O6", "space_group": "I4mm", "lattice_lengths_A": [5.577, 5.577, 7.928], "face": "(100)", "cells_in_the_ending": 1, "outer_planes_before_relaxing": "O₂, BaSrTi₂O₂ at 1.4 Å, O₄ at 2.8 Å (the cut goes through a plane of O₄, and leaves it partly filled, with O₂)", "on_the_relaxed_bare_face": "each element's outermost atom lies at a depth of 0.0 Å for O, 0.9 Å for Ba, 1.1 Å for Sr and 1.2 Å for Ti", "hse06_gap_eV": 3.31, "r2scan_rvv10_gap_without_spin_orbit_coupling_eV": 2.23, "spin_orbit_coupling_included": true, "bare_ionisation_energy_eV": 7.03, "bare_electron_affinity_eV": 3.72}, "film": {"formula": "TiCoSb", "space_group": "F-43m", "lattice_lengths_A": [5.84, 5.84, 5.84], "face": "(110)", "cells_in_the_ending": 1, "outer_planes_before_relaxing": "TiCoSb, TiCoSb at 2.1 Å", "on_the_relaxed_bare_face": "each element's outermost atom lies at a depth of 0.0 Å for Sb, 0.4 Å for Ti and 0.5 Å for Co", "note": "The lattice lengths are the unstrained crystal's, and the bare levels the strained film's.", "hse06_gap_eV": 1.4, "r2scan_rvv10_gap_without_spin_orbit_coupling_eV": 1.21, "spin_orbit_coupling_included": true, "bare_ionisation_energy_eV": 4.79, "bare_electron_affinity_eV": 3.39}, "fit": "2 cells of TiCoSb(110) on 1 of BaSrTi₂O₆(100), with [001] along [010], in 44.2 Å² and 136 atoms; the film is strained by −4.0% and −4.5% in the plane and +3.1% along its normal", "values": {"valence_offset_eV": 2.98, "conduction_offset_eV": 1.08, "work_of_separation_J_per_m2": 1.98, "shortest_distance_across_A": 1.88, "interface_dipole_eV": 0.75, "alignment": "staggered (type II), with the lower conduction edge in BaSrTi₂O₆ and the higher valence edge in TiCoSb"}, "standard_errors": {"valence_offset_eV": 0.2, "conduction_offset_eV": 0.2, "interface_dipole_eV": 0.2}, "definitions": {"valence_offset_eV": "The film's valence edge less the substrate's.", "conduction_offset_eV": "The film's conduction edge less the substrate's.", "work_of_separation_J_per_m2": "The energy to part the interface into two relaxed slabs, with the film still strained.", "shortest_distance_across_A": "The shortest distance between an atom of the substrate and one of the film.", "interface_dipole_eV": "How far joining raises the film's levels against the substrate's, from where a common vacuum level puts them.", "standard_errors": "Rough allowances for tied endings, a field in a slab, charge in r²SCAN's bands or a semimetal's gap on the k-mesh. They aren't statistical, and leave out the method's own error."}, "search": ["the learned potential PET-MAD, with D3's dispersion, relaxed 32 placings, and has a work of separation of 2.11 J/m² for this one", "BaSrTi₂O₆ ends, before relaxing and in one cell of its face, in O₂, BaSrTi₂O₂ at 1.4 Å, O₄ at 2.8 Å (the cut goes through a plane of O₄, and leaves it partly filled, with O₂)", "TiCoSb ends, before relaxing and in one cell of its face, in TiCoSb, TiCoSb at 2.1 Å", "BaSrTi₂O₆'s indices are on its ordered cell's axes, and its (100) is the (110) face of its parent perovskite"], "other_endings": [], "bonding": "shortest distance across 1.88 Å (Ti–O, the film's atom first); contacts within 1.17 times their covalent radii and 0.7 Å of both atoms' shortest: Ti–O 4.5 per nm² at 1.88 Å, Co–Ba 2.3 per nm² at 3.15 Å, Sb–Ti 4.5 per nm² at 3.20–3.22 Å, Co–Sr 2.3 per nm² at 3.30 Å, Sb–Ba 4.5 per nm² at 3.67–3.72 Å, Sb–Sr 4.5 per nm² at 3.76–3.82 Å", "structure": {"cell_A": [[5.577, 0.0, 0.0], [0.0, 7.928, 0.0], [0.0, 0.0, 56.0]], "symbols": "O O Ba Sr Ti Ti O O O O O O Ba Sr Ti Ti O O O O O O Ba Sr Ti Ti O O O O O O Ba Sr Ti Ti O O O O O O Ba Sr Ti Ti O O O O O O Ba Sr Ti Ti O O O O O O Ba Sr Ti Ti O O O O Ti Co Sb Ti Co Sb Ti Co Sb Ti Co Sb Ti Co Sb Ti Co Sb Ti Co Sb Ti Co Sb Ti Co Sb Ti Co Sb Ti Co Sb Ti Co Sb Ti Co Sb Ti Co Sb Ti Co Sb Ti Co Sb Ti Co Sb Ti Co Sb Ti Co Sb Ti Co Sb Ti Co Sb Ti Co Sb", "substrate_atoms": 70, "positions_from_the_learned_potential_A": [[1.21, 2.05, 6.83], [4.34, 5.78, 6.83], [5.57, 7.88, 7.76], [5.55, 3.92, 8.01], [3.04, 5.9, 8.0], [2.51, 1.96, 7.99], [2.77, 7.87, 7.88], [2.8, 3.89, 7.99], [4.06, 5.95, 9.49], [1.21, 5.86, 9.19], [1.5, 1.87, 9.48], [4.34, 1.91, 9.21], [2.77, 3.93, 10.76], [2.8, 7.92, 10.75], [5.52, 1.98, 10.72], [0.05, 5.98, 10.72], [5.57, 3.87, 10.72], [0.02, 7.84, 10.73], [1.4, 1.91, 12.12], [4.18, 1.91, 12.12], [4.19, 5.87, 12.13], [1.39, 5.87, 12.13], [0.0, 7.89, 13.52], [0.0, 3.95, 13.52], [2.79, 5.95, 13.52], [2.79, 1.98, 13.52], [2.79, 7.84, 13.52], [2.79, 3.88, 13.52], [4.19, 5.87, 14.91], [1.39, 5.87, 14.91], [1.4, 1.91, 14.92], [4.18, 1.91, 14.92], [2.79, 3.93, 16.31], [2.79, 7.92, 16.31], [0.0, 1.98, 16.31], [0.0, 5.95, 16.31], [0.0, 3.88, 16.31], [0.0, 7.84, 16.31], [1.4, 1.91, 17.7], [4.18, 1.91, 17.7], [4.19, 5.87, 17.71], [1.39, 5.87, 17.71], [0.0, 7.89, 19.1], [0.0, 3.95, 19.1], [2.79, 5.95, 19.1], [2.79, 1.98, 19.1], [2.79, 7.84, 19.1], [2.79, 3.88, 19.1], [4.18, 5.89, 20.55], [1.39, 5.88, 20.49], [1.4, 1.91, 20.5], [4.18, 1.9, 20.56], [2.81, 3.93, 21.85], [2.79, 7.91, 21.86], [5.57, 1.96, 21.88], [5.57, 5.94, 21.88], [0.04, 3.88, 21.91], [0.02, 7.85, 21.93], [1.54, 1.89, 23.21], [4.34, 1.92, 23.42], [4.34, 5.84, 23.43], [1.53, 5.91, 23.21], [0.02, 7.88, 24.81], [0.0, 3.92, 24.68], [2.74, 5.96, 24.57], [2.74, 2.03, 24.58], [2.87, 7.82, 24.66], [2.95, 3.87, 24.66], [1.32, 5.75, 25.84], [1.31, 2.03, 25.85], [1.49, 5.86, 48.83], [0.13, 7.84, 48.8], [4.22, 5.86, 49.17], [4.36, 7.84, 46.92], [2.98, 5.86, 46.84], [1.55, 7.84, 46.79], [1.58, 5.86, 44.7], [0.22, 7.84, 44.69], [4.34, 5.86, 44.74], [4.38, 7.84, 42.61], [3.02, 5.86, 42.61], [1.56, 7.84, 42.61], [1.59, 5.86, 40.48], [0.23, 7.84, 40.48], [4.35, 5.86, 40.48], [4.38, 7.84, 38.35], [3.02, 5.86, 38.35], [1.56, 7.84, 38.35], [1.59, 5.86, 36.22], [0.23, 7.84, 36.22], [4.35, 5.86, 36.22], [4.38, 7.84, 34.09], [3.02, 5.86, 34.09], [1.56, 7.84, 34.09], [1.58, 5.86, 31.98], [0.21, 7.84, 32.01], [4.34, 5.86, 31.97], [4.35, 7.84, 29.84], [2.98, 5.86, 29.89], [1.55, 7.84, 29.88], [1.37, 5.84, 27.68], [0.06, 7.84, 27.95], [4.14, 5.86, 27.61], [1.49, 1.9, 48.83], [0.13, 3.88, 48.8], [4.22, 1.89, 49.17], [4.36, 3.88, 46.92], [2.98, 1.89, 46.84], [1.55, 3.88, 46.79], [1.58, 1.89, 44.7], [0.22, 3.88, 44.69], [4.34, 1.89, 44.74], [4.38, 3.88, 42.61], [3.02, 1.89, 42.61], [1.56, 3.88, 42.61], [1.59, 1.89, 40.48], [0.23, 3.88, 40.48], [4.35, 1.89, 40.48], [4.38, 3.88, 38.35], [3.02, 1.89, 38.35], [1.56, 3.88, 38.35], [1.59, 1.89, 36.22], [0.23, 3.88, 36.22], [4.35, 1.89, 36.22], [4.38, 3.88, 34.09], [3.02, 1.89, 34.09], [1.56, 3.88, 34.09], [1.58, 1.89, 31.97], [0.21, 3.88, 32.01], [4.34, 1.89, 31.97], [4.35, 3.88, 29.84], [2.97, 1.9, 29.89], [1.55, 3.88, 29.89], [1.37, 1.92, 27.69], [0.05, 3.87, 27.96], [4.14, 1.88, 27.62]], "relaxed_positions_A": [[1.21, 2.05, 6.83], [4.34, 5.78, 6.83], [5.57, 7.88, 7.76], [5.55, 3.92, 8.01], [3.04, 5.9, 8.0], [2.51, 1.96, 7.99], [2.77, 7.87, 7.88], [2.8, 3.89, 7.99], [4.06, 5.95, 9.49], [1.21, 5.86, 9.19], [1.5, 1.87, 9.48], [4.34, 1.91, 9.21], [2.77, 3.93, 10.76], [2.8, 7.92, 10.75], [5.52, 1.98, 10.72], [0.05, 5.98, 10.72], [5.57, 3.87, 10.72], [0.02, 7.84, 10.73], [1.4, 1.91, 12.12], [4.18, 1.91, 12.12], [4.19, 5.87, 12.13], [1.39, 5.87, 12.13], [0.0, 7.89, 13.52], [0.0, 3.95, 13.52], [2.79, 5.95, 13.52], [2.79, 1.98, 13.52], [2.79, 7.84, 13.52], [2.79, 3.88, 13.52], [4.19, 5.87, 14.91], [1.39, 5.87, 14.91], [1.4, 1.91, 14.92], [4.18, 1.91, 14.92], [2.79, 3.93, 16.31], [2.79, 7.92, 16.31], [0.0, 1.98, 16.31], [0.0, 5.95, 16.31], [0.0, 3.88, 16.31], [0.0, 7.84, 16.31], [1.4, 1.91, 17.7], [4.18, 1.91, 17.7], [4.19, 5.87, 17.71], [1.39, 5.87, 17.71], [0.0, 7.89, 19.1], [0.0, 3.95, 19.1], [2.79, 5.95, 19.1], [2.79, 1.98, 19.1], [2.79, 7.84, 19.1], [2.79, 3.88, 19.1], [4.18, 5.88, 20.54], [1.38, 5.87, 20.47], [1.4, 1.9, 20.48], [4.18, 1.9, 20.54], [2.81, 3.93, 21.86], [2.79, 7.92, 21.87], [5.57, 1.98, 21.89], [5.57, 5.96, 21.88], [0.03, 3.87, 21.89], [0.01, 7.84, 21.91], [1.52, 1.88, 23.2], [4.34, 1.91, 23.4], [4.34, 5.85, 23.41], [1.51, 5.89, 23.19], [0.01, 7.89, 24.76], [-0.0, 3.93, 24.62], [2.73, 5.97, 24.61], [2.72, 2.04, 24.63], [2.85, 7.82, 24.63], [2.93, 3.86, 24.63], [1.29, 5.75, 25.82], [1.27, 2.05, 25.83], [1.5, 5.86, 48.82], [0.14, 7.84, 48.79], [4.22, 5.86, 49.16], [4.37, 7.84, 46.91], [2.99, 5.86, 46.82], [1.56, 7.84, 46.78], [1.59, 5.86, 44.69], [0.22, 7.84, 44.68], [4.35, 5.86, 44.73], [4.38, 7.84, 42.6], [3.03, 5.86, 42.6], [1.57, 7.84, 42.6], [1.59, 5.86, 40.47], [0.24, 7.84, 40.47], [4.36, 5.86, 40.47], [4.38, 7.84, 38.34], [3.03, 5.86, 38.34], [1.57, 7.84, 38.34], [1.59, 5.86, 36.21], [0.24, 7.84, 36.21], [4.36, 5.86, 36.21], [4.38, 7.84, 34.08], [3.03, 5.86, 34.08], [1.57, 7.84, 34.08], [1.59, 5.86, 31.95], [0.23, 7.84, 31.96], [4.35, 5.86, 31.94], [4.4, 7.84, 29.78], [3.0, 5.86, 29.81], [1.59, 7.84, 29.85], [1.34, 5.84, 27.69], [0.05, 7.84, 27.91], [4.12, 5.85, 27.5], [1.5, 1.9, 48.82], [0.14, 3.88, 48.79], [4.22, 1.89, 49.16], [4.37, 3.88, 46.91], [2.99, 1.89, 46.82], [1.56, 3.88, 46.78], [1.59, 1.89, 44.69], [0.22, 3.87, 44.68], [4.35, 1.89, 44.73], [4.38, 3.88, 42.6], [3.03, 1.89, 42.6], [1.57, 3.87, 42.6], [1.59, 1.89, 40.47], [0.24, 3.87, 40.47], [4.36, 1.89, 40.47], [4.38, 3.88, 38.34], [3.03, 1.89, 38.34], [1.57, 3.87, 38.34], [1.59, 1.89, 36.21], [0.24, 3.87, 36.21], [4.36, 1.89, 36.21], [4.38, 3.88, 34.08], [3.03, 1.89, 34.08], [1.57, 3.87, 34.08], [1.59, 1.89, 31.95], [0.23, 3.87, 31.97], [4.35, 1.89, 31.94], [4.4, 3.87, 29.79], [3.0, 1.89, 29.82], [1.58, 3.88, 29.86], [1.33, 1.91, 27.71], [0.05, 3.87, 27.92], [4.12, 1.89, 27.51]], "largest_force_eV_per_A": 0.033}, "notes_on_the_results": {"warnings": ["BaSrTi₂O₆'s bare levels, and so the dipole, are those of its partly filled plane, and may be far from a real surface's. So may the line-up, where the crystals hardly bond.", "Alone, the slab of TiCoSb has states deep in its gap, as a face that isn't fully reconstructed does. Its bare levels, the dipole and the work may therefore be far from a real surface's, and so may the line-up where the crystals hardly bond.", "In r²SCAN's narrower gaps the two crystals' bands overlap, so charge that passes between them may make the offsets too small.", "The joined cell has rearranged, moving an atom of O in BaSrTi₂O₆ by 2.9 Å, and another search could end elsewhere."]}, "run_times": ["structure search with the learned potential PET-MAD and D3 (136 atoms): 260 s on 16 vCPUs (Intel Xeon).", "r²SCAN+rVV10 potentials and edges of a bulk crystal in our DFT code, 2 runs (3 to 10 atoms): 10 s each on 16 vCPUs (AMD EPYC, Intel Xeon).", "HSE06 band edges of a bulk crystal in our DFT code, 2 runs (3 to 10 atoms): 9 to 11 s each on 16 vCPUs (AMD EPYC).", "r²SCAN+rVV10 relaxation of a slab in our DFT code, 3 runs (66 to 136 atoms): 61 to 890 s each on 16 vCPUs (Intel Xeon).", "r²SCAN+rVV10 single point of a slab in our DFT code, 3 runs (66 to 136 atoms): 57 to 558 s each on 16 vCPUs (Intel Xeon)."]}